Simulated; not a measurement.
{"series": "Adsorption of compounds of Al on a free monolayer of WS₂", "what_changes": "the ligands", "about": "These values are gathered from the members' own records, and the series may have further members that aren't given here. A pair of members is compared in the methods that have both. The methods disagree on it if two put it in opposite orders, each by more than any stated margin, and it's otherwise too close to tell if one is within that margin. Signs are counted likewise. A percentage is null where the mean size is within the margin. Agreement between methods doesn't show that they're right.", "quantities": [{"quantity": "adsorption energy, in eV", "methods_and_checks": ["Plane-wave PAW DFT, with one adsorbate in a periodic slab's cell. A learned potential proposed the poses, r²SCAN+rVV10 relaxed the best, and the other functionals took its lowest structure, which they relaxed again on metals and left as it was elsewhere, so another form may be lower in them. Each value is for the lowest structure found in which the adsorbate stays whole, counted from the clean slab and the free adsorbate, and is negative for binding. A member that reacted in every start, or in effect in its lowest structure, is missing. Reactions weren't searched for and no barrier was calculated, so a member with no remark on a lower product may be only metastable too. Members can also differ in their cell, as each one's coverage shows, and unlike surfaces in their slab's thickness and in how fully they're ended."], "members": [{"member": "AlCl3", "note": "0.7 per nm²; Al bonded to the surface's S at 2.58 Å; counted from the monomer, though its vapour can be largely dimers; its class is unchecked against measurements", "r²SCAN+rVV10": -0.72, "rev-vdW-DF2": -0.68, "RPBE-D3": -0.8, "HSE06-D3": -1.09, "ωB97M-V": -0.78}, {"member": "AlMe2Cl", "note": "0.7 per nm²; Al partly bonded to the surface's S at 2.80 Å; counted from the monomer, though its vapour can be largely dimers; its class is unchecked against measurements", "r²SCAN+rVV10": -0.55, "rev-vdW-DF2": -0.53, "RPBE-D3": -0.63, "HSE06-D3": -0.86, "ωB97M-V": -0.63}, {"member": "AlMe3", "note": "0.7 per nm²; Al partly bonded to the surface's S at 2.86 Å; counted from the monomer, though its vapour can be largely dimers; its class is unchecked against measurements", "r²SCAN+rVV10": -0.53, "rev-vdW-DF2": -0.5, "RPBE-D3": -0.6, "HSE06-D3": -0.8, "ωB97M-V": -0.61}, {"member": "AlMe2(OiPr)", "note": "0.7 per nm²; Al partly bonded to the surface's S at 2.88 Å; counted from the monomer, though its vapour can be largely dimers; its class is unchecked against measurements", "r²SCAN+rVV10": -0.67, "rev-vdW-DF2": -0.62, "RPBE-D3": -0.74, "HSE06-D3": -0.99, "ωB97M-V": -0.78}, {"member": "AlEt3", "note": "0.7 per nm²; no bond to the surface; counted from the monomer, though its vapour can be largely dimers; its class is unchecked against measurements", "r²SCAN+rVV10": -0.74, "rev-vdW-DF2": -0.73, "RPBE-D3": -0.86, "HSE06-D3": -1.11, "ωB97M-V": -0.9}], "agreement": {"margin": 0.05, "all methods": {"on_each_member's_sign": {"agree": 5, "disagree": 0}, "on_each_pair's_order": {"agree": 7, "disagree": 0, "too_close_to_tell": 3}}, "rev-vdW-DF2 against r²SCAN+rVV10": {"on_each_member's_sign": {"agree": 5, "disagree": 0}, "on_each_pair's_order": {"agree": 7, "disagree": 0, "too_close_to_tell": 3}, "mean_difference": 0.03, "mean_absolute_difference_as_percent_of_the_mean_size": 4.7, "mean_absolute_difference_in_changes_between_members_as_percent_of_their_mean_size": 16.9}, "RPBE-D3 against r²SCAN+rVV10": {"on_each_member's_sign": {"agree": 5, "disagree": 0}, "on_each_pair's_order": {"agree": 7, "disagree": 0, "too_close_to_tell": 3}, "mean_difference": -0.084, "mean_absolute_difference_as_percent_of_the_mean_size": 13.1, "mean_absolute_difference_in_changes_between_members_as_percent_of_their_mean_size": 18.6}, "HSE06-D3 against r²SCAN+rVV10": {"on_each_member's_sign": {"agree": 5, "disagree": 0}, "on_each_pair's_order": {"agree": 7, "disagree": 0, "too_close_to_tell": 3}, "mean_difference": -0.328, "mean_absolute_difference_as_percent_of_the_mean_size": 51.1, "mean_absolute_difference_in_changes_between_members_as_percent_of_their_mean_size": 44.1}, "ωB97M-V against r²SCAN+rVV10": {"on_each_member's_sign": {"agree": 5, "disagree": 0}, "on_each_pair's_order": {"agree": 7, "disagree": 0, "too_close_to_tell": 3}, "mean_difference": -0.098, "mean_absolute_difference_as_percent_of_the_mean_size": 15.3, "mean_absolute_difference_in_changes_between_members_as_percent_of_their_mean_size": 39.0}}}]}